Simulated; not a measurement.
{"material": "P-6m2 WN(0001) on Pnma NaMgF₃(001)", "family": "metals on semiconductors and insulators", "design": {"substrate": "NaMgF3", "film": "WN", "fit": 1}, "method": "One abrupt interface between two stoichiometric slabs in vacuum, at 0 K, with the film strained to the substrate. Indices are on the axes of each space group's standard setting. Each crystal was relaxed beforehand in r²SCAN+rVV10 in VASP. The learned potential PET-MAD ranked its faces and endings, and with D3 chose the arrangement, and but for magnetic metals and some other magnets set the film's thinning and inner displacements and each slab's far face, which DFT holds as they are. r²SCAN+rVV10 in our DFT code (PAW, 480 eV, dipole correction) relaxed up to 6 Å on each side of the interface, and the same atoms of each slab alone, for up to three pairs of endings. The values are those of the pair with the highest work of separation less the cost of its two cuts, which is the potential's less what the bare slabs gain in DFT. Band edges are those of the unstrained bulk crystals in HSE06, plus any spin–orbit shift from r²SCAN in VASP, lined up by the atoms' potentials in each slab's middle, and followed to the interface along any field there.", "check_against_measurements": {"summary": "The barriers were compared with published measurements on 249 pairs, whatever face was measured and with a pair's two barriers related by its measured gap, and were 0.45 eV off for electrons and 0.53 for holes (root mean square), with the largest misses on wide gaps. Their differences between two substrates under one metal beat predicting none, though for electrons only narrowly without the gaps of over 5 eV, but those between two metals on one substrate didn't: they were 0.44 eV off against 0.38, though 70% of those measured at 0.2 eV or more had the right sign. The works were compared with those of 62 pairs, mostly from liquid drops on ceramics or glass and then raised by 28% (the median by which the solid metals' calculated surface energies exceed their liquids' measured surface tensions), and were 0.76 J/m² too high on average, most of all on nitrides, SiC and diamond, and their differences were worse than predicting none (1.04 against 0.54 J/m²). The dipole is unchecked. Where two metals' barriers were calculated to differ by 0.65 eV or more, the measured difference was typically a third of that, so a ranking of metals is the calculation's, and may not hold in real contacts. The 25 electron barriers that were calculated at 0.6 eV or less, with 1.5 eV or more for holes, were 0.5 eV too low on average. About a fifth of the library was added after this comparison: most of its magnets, ordered alloys and semimetals, every crystal of over 24 atoms, and those with Pr, Nd or a noble gas. Eleven electron barriers with those metals, seven of them Cr's, were then 0.77 eV off, or 0.43 without Cr on BN, which was 2.2 eV too low. Three more were stopped unfinished.", "properties": {"electron barrier": {"bar": "missed, with an error in a change of substrate of 0.63 eV, against a bar of 0.40 and 1.31 for predicting no change", "least_change_taken_as_resolved": "0.65 eV"}, "hole barrier": {"bar": "missed, with an error in a change of substrate of 0.80 eV, against a bar of 0.40 and 1.71 for predicting no change", "least_change_taken_as_resolved": "0.8 eV"}}, "failed": {"a barrier's change between two metals on one substrate": "an error of 0.44 eV, against a bar of 0.40 and 0.38 for predicting no change", "work of separation": "an error in a change of 1.04 J/m², against a bar of 0.45 and 0.54 for predicting no change"}}, "known_limit": "Against measurements of liquid metals on crystals with a gap, this method's works of separation did worse than predicting no change. They are those of ideal, clean faces, and can be many times the measured ones, above all on diamond, SiC and nitrides.", "warnings": ["Nothing tests how far the two crystals would react in time, or whether this interface could be grown. Other faces, endings or oxygen contents can give very different values."], "substrate": {"formula": "NaMgF3", "space_group": "Pnma", "lattice_lengths_A": [5.442, 7.553, 5.269], "face": "(001)", "cells_in_the_ending": 1, "outer_planes_before_relaxing": "F₂, F at 0.5 Å, Na₂Mg₂ at 1.0 Å, F at 1.6 Å", "on_the_relaxed_bare_face": "each element's outermost atom lies at a depth of 0.0 Å for F, 0.5 Å for Na and 0.9 Å for Mg", "hse06_gap_eV": 9.61, "r2scan_rvv10_gap_without_spin_orbit_coupling_eV": 8.16, "spin_orbit_coupling_included": false, "bare_ionisation_energy_eV": 10.26, "bare_electron_affinity_eV": 0.65}, "film": {"formula": "WN", "space_group": "P-6m2", "lattice_lengths_A": [2.845, 2.845, 2.888], "face": "(0001)", "cells_in_the_ending": 1, "outer_planes_before_relaxing": "W, N at 1.4 Å, W at 2.9 Å", "on_the_relaxed_bare_face": "each element's outermost atom lies at a depth of 0.0 Å for W and 1.4 Å for N", "note": "The lattice lengths are the unstrained crystal's, and the bare levels the strained film's.", "bare_work_function_eV": 5.3}, "fit": "12 cells of WN(0001) on 2 of NaMgF₃(001), with [1-210] along [100], in 82.2 Å² and 236 atoms; the film is strained by +2.2% and −4.3% in the plane and +0.9% along its normal", "values": {"electron_barrier_eV": 2.84, "hole_barrier_eV": 6.77, "work_of_separation_J_per_m2": 0.93, "shortest_distance_across_A": 2.12, "interface_dipole_eV": 1.81}, "standard_errors": {}, "definitions": {"electron_barrier_eV": "The substrate's conduction edge less the Fermi level.", "hole_barrier_eV": "The Fermi level less the substrate's valence edge.", "work_of_separation_J_per_m2": "The energy to part the interface into two relaxed slabs, with the film still strained.", "shortest_distance_across_A": "The shortest distance between an atom of the substrate and one of the film.", "interface_dipole_eV": "How far joining raises the film's levels against the substrate's, from where a common vacuum level puts them."}, "search": ["the learned potential PET-MAD, with D3's dispersion, relaxed 32 placings of 2 pairs of endings, and has a work of separation of 0.94 J/m² for this one", "NaMgF₃ ends, before relaxing and in one cell of its face, in F₂, F at 0.5 Å, Na₂Mg₂ at 1.0 Å, F at 1.6 Å", "WN ends, before relaxing and in one cell of its face, in W, N at 1.4 Å, W at 2.9 Å"], "other_endings": ["in the same DFT with WN ending in N, W at 1.4 Å, N at 2.9 Å, which ranks 0.61 J/m² behind: electron barrier 6.42 eV, hole barrier 3.19 eV, dipole +0.09 eV and work of separation 0.31 J/m², with a bare work function of 7.16 eV for WN and N–F nearest across (its joined cell's furthest atom, of Na, moved 0.66 Å)"], "bonding": "shortest distance across 2.12 Å (W–F, the film's atom first); contacts within 1.17 times their covalent radii and 0.7 Å of both atoms' shortest: W–F 7.3 per nm² at 2.12–2.41 Å, W–Mg 4.9 per nm² at 3.12–3.54 Å, W–Na 4.9 per nm² at 3.13–3.40 Å", "structure": {"cell_A": [[5.442, 0.0, 0.0], [0.0, 15.105, 0.0], [0.0, 0.0, 43.2]], "symbols": "F F F Na Mg Mg Na F F F F F F Na Mg Mg Na F F F F F F Na Mg Mg Na F F F F F F Na Mg Mg Na F F F F F F Na Mg Mg Na F F F F F F Na Mg Mg Na F F F F F F Na Mg Mg Na F F F F F F Na Mg Mg Na F F F F F F Na Mg Mg Na F F F F F F Na Mg Mg Na F F F F F F Na Mg Mg Na F F F F F F Na Mg Mg Na F F F F F F Na Mg Mg Na F F F F F F Na Mg Mg Na F F F N W N W N W N W N W N W N W N W N W N W N W N W N W N W N W N W N W N W N W N W N W N W N W N W N W N W N W N W N W N W N W N W N W N W N W N W N W N W N W N W N W N W N W N W N W N W N W N W", "substrate_atoms": 140, "positions_from_the_learned_potential_A": [[1.72, 3.71, 6.83], [1.72, 0.08, 6.83], [5.17, 5.67, 7.16], [2.77, 1.89, 7.6], [0.09, 15.04, 7.78], [0.09, 3.84, 7.78], [2.76, 5.67, 7.34], [5.14, 1.89, 7.75], [3.81, 4.05, 8.74], [3.81, 7.28, 8.74], [0.99, 4.09, 9.45], [0.99, 7.24, 9.45], [2.5, 1.89, 9.86], [5.12, 5.67, 10.38], [2.7, 0.0, 10.37], [2.7, 3.78, 10.37], [0.24, 1.89, 10.45], [2.88, 5.67, 10.86], [4.32, 3.4, 11.45], [4.32, 0.38, 11.45], [1.62, 3.4, 12.0], [1.62, 0.38, 12.0], [0.17, 5.66, 12.54], [3.02, 1.89, 12.97], [0.0, 0.0, 13.04], [0.0, 3.78, 13.04], [2.43, 5.66, 13.12], [5.27, 1.89, 13.55], [3.82, 4.16, 14.09], [3.82, 7.17, 14.09], [1.1, 4.16, 14.63], [1.1, 7.17, 14.63], [2.55, 1.89, 15.17], [5.15, 5.66, 15.6], [2.72, 0.0, 15.68], [2.72, 3.78, 15.68], [0.3, 1.89, 15.75], [2.89, 5.66, 16.19], [4.34, 3.4, 16.73], [4.34, 0.38, 16.73], [1.62, 3.4, 17.26], [1.62, 0.38, 17.26], [0.17, 5.66, 17.8], [3.02, 1.89, 18.24], [0.0, 0.0, 18.31], [0.0, 3.78, 18.31], [2.43, 5.66, 18.39], [5.27, 1.89, 18.82], [3.82, 4.14, 19.4], [3.84, 7.17, 19.39], [1.08, 4.17, 19.92], [1.1, 7.22, 19.96], [2.48, 1.89, 20.49], [5.13, 5.64, 20.83], [2.67, 0.01, 20.98], [2.67, 3.77, 20.98], [0.2, 1.88, 21.01], [2.9, 5.66, 21.47], [4.25, 3.35, 22.05], [4.25, 0.41, 22.06], [1.47, 3.38, 22.61], [1.47, 0.4, 22.61], [0.21, 5.65, 23.06], [2.8, 1.89, 23.54], [5.29, 15.08, 23.66], [5.29, 3.79, 23.67], [2.39, 5.77, 23.59], [4.86, 1.88, 24.26], [3.51, 4.21, 24.4], [3.95, 7.08, 24.5], [1.72, 11.26, 6.83], [1.72, 7.63, 6.83], [5.17, 13.22, 7.16], [2.77, 9.44, 7.6], [0.09, 7.49, 7.78], [0.09, 11.39, 7.78], [2.76, 13.22, 7.34], [5.14, 9.44, 7.75], [3.81, 11.6, 8.74], [3.81, 14.84, 8.74], [0.99, 11.64, 9.45], [0.99, 14.8, 9.45], [2.5, 9.44, 9.86], [5.12, 13.22, 10.38], [2.7, 7.56, 10.37], [2.7, 11.33, 10.37], [0.24, 9.44, 10.45], [2.88, 13.22, 10.86], [4.32, 10.95, 11.45], [4.32, 7.93, 11.45], [1.62, 10.95, 12.0], [1.62, 7.93, 12.0], [0.17, 13.22, 12.54], [3.02, 9.44, 12.97], [0.0, 7.55, 13.04], [0.0, 11.33, 13.04], [2.43, 13.22, 13.12], [5.27, 9.44, 13.55], [3.82, 11.71, 14.09], [3.82, 14.72, 14.09], [1.1, 11.71, 14.63], [1.1, 14.72, 14.63], [2.55, 9.44, 15.17], [5.15, 13.22, 15.6], [2.72, 7.55, 15.68], [2.72, 11.33, 15.68], [0.3, 9.44, 15.75], [2.89, 13.22, 16.19], [4.34, 10.95, 16.73], [4.34, 7.93, 16.73], [1.62, 10.95, 17.26], [1.62, 7.93, 17.26], [0.17, 13.22, 17.8], [3.02, 9.44, 18.24], [0.0, 7.55, 18.31], [0.0, 11.33, 18.31], [2.43, 13.22, 18.39], [5.27, 9.44, 18.82], [3.84, 11.71, 19.39], [3.82, 14.74, 19.4], [1.11, 11.66, 19.95], [1.08, 14.72, 19.92], [2.59, 9.44, 20.51], [5.13, 13.23, 20.83], [2.77, 7.55, 20.97], [2.77, 11.33, 20.96], [0.31, 9.43, 20.95], [2.9, 13.21, 21.46], [4.43, 10.91, 22.04], [4.41, 7.97, 22.05], [1.76, 10.98, 22.65], [1.74, 7.89, 22.66], [0.23, 13.23, 23.05], [3.11, 9.44, 23.56], [0.11, 7.53, 23.61], [0.13, 11.34, 23.6], [2.4, 13.09, 23.59], [0.03, 9.44, 24.19], [3.99, 11.8, 24.49], [3.52, 14.65, 24.41], [0.42, 0.92, 36.37], [0.42, 14.4, 35.23], [0.42, 1.02, 33.7], [0.42, 14.48, 32.32], [0.43, 1.02, 30.87], [0.42, 14.45, 29.41], [0.42, 1.03, 28.07], [0.5, 14.47, 26.63], [1.78, 3.44, 36.37], [1.78, 1.81, 35.23], [1.78, 3.53, 33.7], [1.78, 1.9, 32.32], [1.78, 3.54, 30.87], [1.82, 1.87, 29.41], [1.85, 3.55, 28.06], [1.82, 1.89, 26.64], [3.14, 0.92, 36.37], [3.14, 14.4, 35.23], [3.14, 1.02, 33.7], [3.14, 14.48, 32.32], [3.14, 1.03, 30.88], [3.17, 14.46, 29.44], [3.21, 0.97, 28.02], [3.17, 14.5, 26.49], [4.5, 3.44, 36.37], [4.5, 1.81, 35.23], [4.5, 3.53, 33.7], [4.5, 1.9, 32.32], [4.51, 3.55, 30.88], [4.51, 1.88, 29.43], [4.5, 3.49, 28.02], [4.63, 1.87, 26.51], [0.42, 5.96, 36.37], [0.42, 4.33, 35.23], [0.42, 6.05, 33.7], [0.42, 4.41, 32.32], [0.42, 6.06, 30.88], [0.42, 4.39, 29.41], [0.37, 6.08, 28.05], [0.5, 4.43, 26.64], [1.78, 8.47, 36.37], [1.78, 6.85, 35.23], [1.78, 8.57, 33.7], [1.78, 6.93, 32.32], [1.77, 8.58, 30.88], [1.78, 6.91, 29.42], [1.7, 8.59, 28.07], [1.71, 6.92, 26.63], [3.14, 5.96, 36.37], [3.14, 4.33, 35.23], [3.14, 6.05, 33.7], [3.14, 4.41, 32.32], [3.13, 6.06, 30.89], [3.17, 4.4, 29.44], [3.15, 6.02, 28.03], [3.17, 4.33, 26.48], [4.5, 8.47, 36.37], [4.5, 6.85, 35.23], [4.5, 8.57, 33.7], [4.5, 6.93, 32.32], [4.49, 8.58, 30.88], [4.48, 6.91, 29.45], [4.49, 8.52, 28.04], [4.46, 6.91, 26.54], [0.42, 10.99, 36.37], [0.42, 9.36, 35.23], [0.42, 11.09, 33.7], [0.42, 9.45, 32.32], [0.42, 11.1, 30.88], [0.38, 9.43, 29.43], [0.36, 11.07, 28.03], [0.41, 9.41, 26.49], [1.78, 13.51, 36.37], [1.78, 11.88, 35.23], [1.78, 13.6, 33.7], [1.78, 11.97, 32.32], [1.78, 13.61, 30.88], [1.76, 11.95, 29.42], [1.84, 13.63, 28.06], [1.72, 11.96, 26.63], [3.14, 10.99, 36.37], [3.14, 9.36, 35.23], [3.14, 11.09, 33.7], [3.14, 9.45, 32.32], [3.13, 11.1, 30.88], [3.13, 9.42, 29.43], [3.14, 11.1, 28.06], [3.05, 9.45, 26.68], [4.5, 13.51, 36.37], [4.5, 11.88, 35.23], [4.5, 13.6, 33.7], [4.5, 11.97, 32.32], [4.51, 13.62, 30.88], [4.5, 11.95, 29.45], [4.49, 13.56, 28.02], [4.45, 11.93, 26.53]], "relaxed_positions_A": [[1.72, 3.71, 6.83], [1.72, 0.08, 6.83], [5.17, 5.67, 7.16], [2.77, 1.89, 7.6], [0.09, 15.04, 7.78], [0.09, 3.84, 7.78], [2.76, 5.67, 7.34], [5.14, 1.89, 7.75], [3.81, 4.05, 8.74], [3.81, 7.28, 8.74], [0.99, 4.09, 9.45], [0.99, 7.24, 9.45], [2.5, 1.89, 9.86], [5.12, 5.67, 10.38], [2.7, 0.0, 10.37], [2.7, 3.78, 10.37], [0.24, 1.89, 10.45], [2.88, 5.67, 10.86], [4.32, 3.4, 11.45], [4.32, 0.38, 11.45], [1.62, 3.4, 12.0], [1.62, 0.38, 12.0], [0.17, 5.66, 12.54], [3.02, 1.89, 12.97], [0.0, 0.0, 13.04], [0.0, 3.78, 13.04], [2.43, 5.66, 13.12], [5.27, 1.89, 13.55], [3.82, 4.16, 14.09], [3.82, 7.17, 14.09], [1.1, 4.16, 14.63], [1.1, 7.17, 14.63], [2.55, 1.89, 15.17], [5.15, 5.66, 15.6], [2.72, 0.0, 15.68], [2.72, 3.78, 15.68], [0.3, 1.89, 15.75], [2.89, 5.66, 16.19], [4.34, 3.4, 16.73], [4.34, 0.38, 16.73], [1.62, 3.4, 17.26], [1.62, 0.38, 17.26], [0.17, 5.66, 17.8], [3.02, 1.89, 18.24], [0.0, 0.0, 18.31], [0.0, 3.78, 18.31], [2.43, 5.66, 18.39], [5.27, 1.89, 18.82], [3.81, 4.14, 19.38], [3.83, 7.17, 19.36], [1.09, 4.18, 19.9], [1.11, 7.21, 19.93], [2.49, 1.89, 20.45], [5.15, 5.63, 20.88], [2.67, 0.02, 20.99], [2.66, 3.76, 20.99], [0.21, 1.9, 21.06], [2.9, 5.67, 21.43], [4.26, 3.39, 22.04], [4.27, 0.39, 22.03], [1.45, 3.36, 22.57], [1.45, 0.43, 22.55], [0.24, 5.65, 23.05], [2.75, 1.89, 23.62], [5.29, 15.08, 23.69], [5.28, 3.81, 23.7], [2.41, 5.79, 23.56], [4.84, 1.89, 24.27], [3.45, 4.19, 24.43], [3.97, 7.07, 24.47], [1.72, 11.26, 6.83], [1.72, 7.63, 6.83], [5.17, 13.22, 7.16], [2.77, 9.44, 7.6], [0.09, 7.49, 7.78], [0.09, 11.39, 7.78], [2.76, 13.22, 7.34], [5.14, 9.44, 7.75], [3.81, 11.6, 8.74], [3.81, 14.84, 8.74], [0.99, 11.64, 9.45], [0.99, 14.8, 9.45], [2.5, 9.44, 9.86], [5.12, 13.22, 10.38], [2.7, 7.56, 10.37], [2.7, 11.33, 10.37], [0.24, 9.44, 10.45], [2.88, 13.22, 10.86], [4.32, 10.95, 11.45], [4.32, 7.93, 11.45], [1.62, 10.95, 12.0], [1.62, 7.93, 12.0], [0.17, 13.22, 12.54], [3.02, 9.44, 12.97], [0.0, 7.55, 13.04], [0.0, 11.33, 13.04], [2.43, 13.22, 13.12], [5.27, 9.44, 13.55], [3.82, 11.71, 14.09], [3.82, 14.72, 14.09], [1.1, 11.71, 14.63], [1.1, 14.72, 14.63], [2.55, 9.44, 15.17], [5.15, 13.22, 15.6], [2.72, 7.55, 15.68], [2.72, 11.33, 15.68], [0.3, 9.44, 15.75], [2.89, 13.22, 16.19], [4.34, 10.95, 16.73], [4.34, 7.93, 16.73], [1.62, 10.95, 17.26], [1.62, 7.93, 17.26], [0.17, 13.22, 17.8], [3.02, 9.44, 18.24], [0.0, 7.55, 18.31], [0.0, 11.33, 18.31], [2.43, 13.22, 18.39], [5.27, 9.44, 18.82], [3.83, 11.71, 19.35], [3.81, 14.75, 19.38], [1.11, 11.67, 19.93], [1.09, 14.7, 19.89], [2.59, 9.44, 20.47], [5.15, 13.25, 20.87], [2.78, 7.56, 20.96], [2.78, 11.33, 20.95], [0.34, 9.44, 20.98], [2.9, 13.22, 21.43], [4.44, 10.94, 21.99], [4.44, 7.95, 22.0], [1.76, 10.98, 22.61], [1.75, 7.91, 22.61], [0.25, 13.24, 23.04], [3.11, 9.44, 23.62], [0.13, 7.54, 23.6], [0.13, 11.35, 23.58], [2.43, 13.08, 23.57], [0.02, 9.45, 24.14], [4.0, 11.82, 24.48], [3.46, 14.7, 24.4], [0.4, 0.9, 36.44], [0.4, 14.38, 35.3], [0.4, 1.0, 33.77], [0.4, 14.47, 32.39], [0.41, 1.0, 30.95], [0.4, 14.42, 29.49], [0.42, 1.01, 28.08], [0.48, 14.48, 26.68], [1.76, 3.42, 36.44], [1.76, 1.8, 35.3], [1.76, 3.52, 33.77], [1.76, 1.88, 32.39], [1.75, 3.52, 30.96], [1.8, 1.86, 29.49], [1.83, 3.52, 28.08], [1.8, 1.92, 26.7], [3.12, 0.9, 36.44], [3.12, 14.38, 35.3], [3.12, 1.0, 33.77], [3.12, 14.47, 32.39], [3.12, 1.01, 30.96], [3.14, 14.47, 29.47], [3.2, 0.93, 27.99], [3.2, 14.54, 26.5], [4.48, 3.42, 36.44], [4.48, 1.8, 35.3], [4.48, 3.52, 33.77], [4.48, 1.88, 32.39], [4.49, 3.52, 30.95], [4.48, 1.84, 29.48], [4.49, 3.48, 28.04], [4.59, 1.9, 26.55], [0.4, 5.94, 36.44], [0.4, 4.31, 35.3], [0.4, 6.03, 33.77], [0.4, 4.4, 32.39], [0.4, 6.03, 30.95], [0.4, 4.37, 29.47], [0.35, 6.06, 28.07], [0.49, 4.45, 26.7], [1.76, 8.46, 36.44], [1.76, 6.83, 35.3], [1.76, 8.55, 33.77], [1.76, 6.91, 32.39], [1.75, 8.55, 30.96], [1.76, 6.87, 29.49], [1.68, 8.55, 28.09], [1.69, 6.95, 26.67], [3.12, 5.94, 36.44], [3.12, 4.31, 35.3], [3.12, 6.03, 33.77], [3.12, 4.4, 32.39], [3.11, 6.04, 30.96], [3.15, 4.38, 29.48], [3.12, 5.99, 28.04], [3.18, 4.38, 26.52], [4.48, 8.46, 36.44], [4.48, 6.83, 35.3], [4.48, 8.55, 33.77], [4.48, 6.91, 32.39], [4.47, 8.56, 30.95], [4.45, 6.89, 29.48], [4.45, 8.49, 28.05], [4.41, 6.95, 26.54], [0.4, 10.97, 36.44], [0.4, 9.35, 35.3], [0.4, 11.07, 33.77], [0.4, 9.43, 32.39], [0.4, 11.07, 30.96], [0.36, 9.43, 29.47], [0.33, 11.04, 28.04], [0.35, 9.45, 26.54], [1.76, 13.49, 36.44], [1.76, 11.87, 35.3], [1.76, 13.59, 33.77], [1.76, 11.95, 32.39], [1.76, 13.58, 30.96], [1.73, 11.91, 29.48], [1.8, 13.59, 28.11], [1.7, 11.98, 26.69], [3.12, 10.97, 36.44], [3.12, 9.35, 35.3], [3.12, 11.07, 33.77], [3.12, 9.43, 32.39], [3.11, 11.08, 30.96], [3.11, 9.39, 29.5], [3.13, 11.1, 28.09], [3.03, 9.47, 26.75], [4.48, 13.49, 36.44], [4.48, 11.87, 35.3], [4.48, 13.59, 33.77], [4.48, 11.95, 32.39], [4.48, 13.6, 30.95], [4.49, 11.94, 29.49], [4.48, 13.55, 28.02], [4.39, 11.96, 26.56]], "largest_force_eV_per_A": 0.04}, "run_times": ["structure search with the learned potential PET-MAD and D3 (236 atoms): 398 s on 16 vCPUs (AMD EPYC).", "r²SCAN+rVV10 potentials and edges of a bulk crystal in our DFT code (20 atoms): 5 s on 16 vCPUs (AMD EPYC).", "HSE06 band edges of a bulk crystal in our DFT code (20 atoms): 13 s on 16 vCPUs (AMD EPYC).", "r²SCAN+rVV10 relaxation of a slab in our DFT code, 5 runs (96 to 236 atoms): 109 to 1,728 s each on 16 vCPUs (AMD EPYC, Intel Xeon).", "r²SCAN+rVV10 single point of a slab in our DFT code, 5 runs (96 to 236 atoms): 19 to 459 s each on 16 vCPUs (AMD EPYC)."]}